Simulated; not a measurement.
{"formula": "YMg4Ru", "space_group": "Cmmm", "property": "Bader charges", "method": {"name": "r²SCAN, with Bader's analysis of the density", "program": "our DFT code", "known_error": "In our tests on over 100 crystals, our DFT code's and VASP's mean charges of an element differed by 0.01 e in the median, and by about 0.3 e at most, in perchlorates, where our DFT code's match a calculation with all the electrons."}, "notes": ["Sites are numbered by element in the order of the structure's list, and are given only where an element's atoms differ by 0.05 e or more.", "A Bader charge is not an oxidation state: in a salt it's usually smaller, and in an alloy it also counts how the atoms share the space.", "Our own script averages the atoms' charges, and gives any maximum of the density on a bond between two like atoms of a non-metal or metalloid to those atoms.", "Electrons between the atoms, as in an electride, count as an atom's unless the density has a maximum there."], "values": {"mean_charges_e": {"Y": 1.48, "Mg": 0.58, "Ru": -3.79}, "charges_of_unlike_sites_e": {"Mg1": -0.66, "Mg2": 1.43, "Mg3": -1.18, "Mg4": 1.09, "Mg5": 0.85, "Mg6": 0.77}, "mean_basin_volumes_Å3": {"Y": 17.2, "Mg": 16.6, "Ru": 45.7}}, "structure": {"cell": {"a": 12.897, "b": 19.284, "c": 4.156}, "sites": [["Y", "4g", 0.2956, 0, 0], ["Y", "4i", 0, 0.3621, 0], ["Mg", "2a", 0, 0, 0], ["Mg", "2c", 0.5, 0, 0.5], ["Mg", "4i", 0, 0.1675, 0], ["Mg", "8p", 0.2506, 0.1655, 0], ["Mg", "8q", 0.1251, 0.255, 0.5], ["Mg", "8q", 0.1328, 0.0833, 0.5], ["Ru", "8q", 0.1482, 0.4004, 0.5]], "relaxed_in": "r²SCAN", "starting_structure": "a guess, made by putting other elements into another crystal's structure, and relaxing or resizing it with learned potentials"}, "ground_state": {"method": "r²SCAN", "program": "our DFT code", "energy_above_hull_meV_per_atom": 20, "magnetic_order": "none"}, "run_times": {"this_property": ["Our DFT code, r²SCAN single point with Bader charges (24 atoms, 168 k-points): 33 s on 16 vCPUs (Intel Xeon)."]}}